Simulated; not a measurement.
{"material": "I4₁/amd Mg₂NF(001) on Fm-3m NaI(100)", "family": "junctions of semiconductors and insulators", "design": {"substrate": "NaI", "film": "Mg2NF", "fit": 1}, "method": "One abrupt interface between two stoichiometric slabs in vacuum, at 0 K, with the film strained to the substrate. Indices are on the axes of each space group's standard setting. Each crystal was relaxed beforehand in r²SCAN+rVV10 in VASP. The learned potential PET-MAD ranked its faces and endings, and with D3 chose the arrangement, and but for magnetic metals and some other magnets set the film's thinning and inner displacements and each slab's far face, which DFT holds as they are. r²SCAN+rVV10 in our DFT code (PAW, 480 eV, dipole correction) relaxed up to 6 Å on each side of the interface, and the same atoms of each slab alone, for up to three pairs of endings. The values are those of the pair with the highest work of separation less the cost of its two cuts, which is the potential's less what the bare slabs gain in DFT. Band edges are those of the unstrained bulk crystals in HSE06, plus any spin–orbit shift from r²SCAN in VASP, lined up by the atoms' potentials in each slab's middle, and followed to the interface along any field there.", "check_against_measurements": {"summary": "The valence offsets were compared with published measurements on 103 pairs, whatever face was measured, and the conduction offsets on 40, many of them derived from measured gaps. They were 0.91 and 0.93 eV off (root mean square). Half of the valence offsets were within 0.38 eV, but 19 missed by over 1 eV, and the worst by 3.9 eV. Sorted afterwards, those with a face that is said to be made neutral by a partly filled plane, or with a warning of a field, did no better than predicting no change, and those with a gap of over 6 eV were about 1.2 eV off. The work and the dipole are unchecked. About a fifth of the library was added after this comparison: most of its magnets, ordered alloys and semimetals, every crystal of over 24 atoms, and those with Pr, Nd or a noble gas.", "properties": {"valence offset": {"bar": "missed, with a mean error in a change of 0.92 eV, against a bar of 0.35 and 1.76 for predicting no change", "least_change_taken_as_resolved": "0.95 eV"}, "conduction offset": {"bar": "missed, with a mean error in a change of 0.70 eV, against a bar of 0.35 and 1.42 for predicting no change", "least_change_taken_as_resolved": "0.95 eV"}}}, "known_limit": "Our DFT code often warns that a k-mesh, which is shifted off Γ, lacks the crystal's symmetry. For 107 bulk crystals with that warning, the HSE06 gaps were within 0.1 eV of VASP's. Its effect on the slabs is untested.", "warnings": ["Nothing tests how far the two crystals would react in time, or whether this interface could be grown. Other faces, endings or oxygen contents can give very different values."], "substrate": {"formula": "NaI", "space_group": "Fm-3m", "lattice_lengths_A": [6.381, 6.381, 6.381], "face": "(100)", "cells_in_the_ending": 1, "outer_planes_before_relaxing": "NaI, NaI at 3.2 Å", "on_the_relaxed_bare_face": "each element's outermost atom lies at a depth of 0.0 Å for I and 0.2 Å for Na", "hse06_gap_eV": 4.47, "r2scan_rvv10_gap_without_spin_orbit_coupling_eV": 4.49, "spin_orbit_coupling_included": true, "bare_ionisation_energy_eV": 6.12, "bare_electron_affinity_eV": 1.65}, "film": {"formula": "Mg2NF", "space_group": "I4_1/amd", "lattice_lengths_A": [4.156, 4.156, 9.986], "face": "(001)", "cells_in_the_ending": 1, "outer_planes_before_relaxing": "Mg, NF at 0.4 Å, Mg at 0.7 Å, Mg at 2.5 Å", "on_the_relaxed_bare_face": "each element's outermost atom lies at a depth of 0.0 Å for F, 0.1 Å for Mg and 0.5 Å for N", "note": "The lattice lengths are the unstrained crystal's, and the bare levels the strained film's.", "hse06_gap_eV": 3.67, "r2scan_rvv10_gap_without_spin_orbit_coupling_eV": 2.93, "spin_orbit_coupling_included": false, "bare_ionisation_energy_eV": 4.46, "bare_electron_affinity_eV": 0.79}, "fit": "5 cells of Mg₂NF(001) on 4 of NaI(100), with [2-10] along [011], in 81.4 Å² and 208 atoms; the film is strained by −2.9% and −2.9% in the plane and +2.7% along its normal", "values": {"valence_offset_eV": 1.53, "conduction_offset_eV": 0.73, "work_of_separation_J_per_m2": 0.32, "shortest_distance_across_A": 2.34, "interface_dipole_eV": -0.12, "alignment": "staggered (type II), with the lower conduction edge in NaI and the higher valence edge in Mg₂NF"}, "standard_errors": {}, "definitions": {"valence_offset_eV": "The film's valence edge less the substrate's.", "conduction_offset_eV": "The film's conduction edge less the substrate's.", "work_of_separation_J_per_m2": "The energy to part the interface into two relaxed slabs, with the film still strained.", "shortest_distance_across_A": "The shortest distance between an atom of the substrate and one of the film.", "interface_dipole_eV": "How far joining raises the film's levels against the substrate's, from where a common vacuum level puts them."}, "search": ["the learned potential PET-MAD, with D3's dispersion, relaxed 32 placings, and has a work of separation of 0.39 J/m² for this one", "NaI ends, before relaxing and in one cell of its face, in NaI, NaI at 3.2 Å", "Mg₂NF ends, before relaxing and in one cell of its face, in Mg, NF at 0.4 Å, Mg at 0.7 Å, Mg at 2.5 Å"], "other_endings": [], "bonding": "shortest distance across 2.34 Å (F–Na, the film's atom first); contacts within 1.17 times their covalent radii and 0.7 Å of both atoms' shortest: F–Na 1.2 per nm² at 2.34 Å, N–Na 1.2 per nm² at 2.73 Å, Mg–I 4.9 per nm² at 3.12–3.24 Å, Mg–Na 3.7 per nm² at 3.24–3.55 Å", "structure": {"cell_A": [[9.024, 0.0, 0.0], [0.0, 9.024, 0.0], [0.0, 0.0, 51.2]], "symbols": "Na I Na I Na I Na I Na I Na I Na I Na I Na I Na I Na I Na I Na I Na I Na I Na I Na I Na I Na I Na I Na I Na I Na I Na I Mg N F Mg Mg N F Mg Mg N F Mg Mg N F Mg Mg N F Mg Mg N F Mg Mg N F Mg Mg N F Mg Mg N F Mg Mg N F Mg Mg N F Mg Mg N F Mg Mg N F Mg Mg N F Mg Mg N F Mg Mg N F Mg Mg N F Mg Mg N F Mg Mg N F Mg Mg N F Mg Mg N F Mg Mg N F Mg Mg N F Mg Mg N F Mg Mg N F Mg Mg N F Mg Mg N F Mg Mg N F Mg Mg N F Mg Mg N F Mg Mg N F Mg Mg N F Mg Mg N F Mg Mg N F Mg Mg N F Mg Mg N F Mg Mg N F Mg Mg N F Mg Mg N F Mg Mg N F Mg", "substrate_atoms": 48, "positions_from_the_learned_potential_A": [[2.26, 2.26, 6.88], [0.01, 9.02, 6.71], [0.01, 0.0, 9.92], [2.26, 2.26, 9.98], [2.26, 2.26, 13.14], [0.0, 0.0, 13.14], [0.0, 0.0, 16.33], [2.26, 2.26, 16.33], [2.28, 2.25, 19.43], [0.0, 9.02, 19.57], [9.02, 0.01, 22.69], [2.27, 2.13, 22.66], [2.26, 6.77, 6.88], [0.01, 4.51, 6.71], [0.01, 4.52, 9.92], [2.26, 6.77, 9.98], [2.26, 6.77, 13.14], [0.0, 4.51, 13.14], [0.0, 4.51, 16.33], [2.26, 6.77, 16.33], [2.28, 6.74, 19.45], [9.02, 4.51, 19.5], [9.01, 4.52, 22.51], [2.3, 6.64, 22.75], [6.78, 2.26, 6.88], [4.52, 9.02, 6.71], [4.52, 0.0, 9.92], [6.77, 2.26, 9.98], [6.77, 2.26, 13.14], [4.51, 0.0, 13.14], [4.51, 0.0, 16.33], [6.77, 2.26, 16.33], [6.74, 2.26, 19.45], [4.51, 9.02, 19.49], [4.5, 9.0, 22.52], [6.73, 2.35, 22.74], [6.78, 6.77, 6.88], [4.52, 4.51, 6.71], [4.52, 4.52, 9.92], [6.77, 6.77, 9.98], [6.77, 6.77, 13.14], [4.51, 4.51, 13.14], [4.51, 4.51, 16.33], [6.77, 6.77, 16.33], [6.75, 6.76, 19.43], [4.51, 4.5, 19.64], [4.52, 4.49, 23.08], [6.76, 6.88, 22.67], [8.15, 6.29, 44.41], [0.03, 4.49, 43.94], [6.35, 5.39, 44.49], [0.03, 9.0, 43.68], [0.04, 4.49, 41.84], [7.25, 3.58, 41.43], [8.16, 6.29, 41.31], [0.94, 7.19, 40.99], [7.26, 3.58, 39.26], [6.35, 5.39, 38.86], [0.04, 4.49, 38.86], [8.16, 6.29, 38.45], [6.35, 5.39, 36.7], [8.16, 6.29, 36.29], [7.26, 3.58, 36.29], [7.26, 8.1, 35.89], [8.16, 6.29, 34.14], [0.04, 4.49, 33.73], [6.35, 5.39, 33.73], [0.04, 9.0, 33.32], [0.04, 4.49, 31.57], [7.26, 3.58, 31.17], [8.16, 6.29, 31.17], [0.94, 7.19, 30.76], [7.25, 3.58, 28.99], [6.33, 5.39, 28.59], [0.04, 4.49, 28.45], [8.12, 6.36, 28.21], [6.33, 5.44, 26.37], [8.14, 6.34, 26.13], [0.03, 9.0, 25.04], [7.23, 8.07, 25.46], [0.94, 2.68, 44.41], [1.84, 0.88, 43.94], [8.15, 1.78, 44.49], [1.84, 5.39, 43.68], [1.84, 0.88, 41.84], [0.04, 9.0, 41.43], [0.94, 2.68, 41.31], [2.74, 3.58, 40.99], [0.04, 9.0, 39.26], [8.16, 1.78, 38.86], [1.84, 0.88, 38.86], [0.94, 2.68, 38.45], [8.16, 1.78, 36.7], [0.94, 2.68, 36.29], [0.04, 9.0, 36.29], [0.04, 4.49, 35.89], [0.94, 2.68, 34.14], [1.84, 0.88, 33.73], [8.16, 1.78, 33.73], [1.84, 5.39, 33.32], [1.84, 0.88, 31.57], [0.04, 9.0, 31.17], [0.94, 2.68, 31.17], [2.74, 3.58, 30.76], [0.03, 9.0, 29.06], [8.17, 1.76, 28.62], [1.85, 0.88, 28.82], [0.98, 2.62, 28.21], [8.18, 1.73, 26.38], [0.95, 2.63, 26.13], [1.83, 5.39, 26.09], [0.04, 4.49, 26.03], [4.54, 4.49, 44.41], [5.45, 2.68, 43.94], [2.74, 3.58, 44.49], [5.45, 7.19, 43.68], [5.45, 2.68, 41.84], [3.64, 1.78, 41.43], [4.55, 4.49, 41.31], [6.35, 5.39, 40.99], [3.65, 1.78, 39.26], [2.74, 3.58, 38.86], [5.45, 2.68, 38.86], [4.55, 4.49, 38.45], [2.74, 3.58, 36.7], [4.55, 4.49, 36.29], [3.65, 1.78, 36.29], [3.65, 6.29, 35.89], [4.55, 4.49, 34.14], [5.45, 2.68, 33.73], [2.74, 3.58, 33.73], [5.45, 7.2, 33.32], [5.45, 2.68, 31.57], [3.65, 1.78, 31.17], [4.55, 4.49, 31.17], [6.35, 5.39, 30.76], [3.67, 1.79, 29.04], [2.76, 3.58, 28.6], [5.46, 2.68, 28.62], [4.55, 4.49, 28.15], [2.77, 3.54, 26.36], [4.55, 4.49, 25.92], [5.38, 7.2, 25.81], [3.56, 6.34, 25.63], [6.35, 0.88, 44.41], [7.25, 8.1, 43.94], [4.54, 9.0, 44.49], [7.25, 3.58, 43.68], [7.25, 8.1, 41.84], [5.45, 7.19, 41.43], [6.35, 0.88, 41.31], [8.16, 1.78, 40.99], [5.45, 7.19, 39.26], [4.55, 9.0, 38.86], [7.25, 8.1, 38.86], [6.35, 0.88, 38.45], [4.55, 9.0, 36.7], [6.35, 0.88, 36.29], [5.45, 7.19, 36.29], [5.45, 2.68, 35.89], [6.35, 0.88, 34.14], [7.26, 8.1, 33.73], [4.55, 9.0, 33.73], [7.26, 3.59, 33.32], [7.26, 8.1, 31.57], [5.45, 7.19, 31.17], [6.35, 0.88, 31.17], [8.16, 1.78, 30.76], [5.42, 7.19, 29.03], [4.55, 9.0, 28.62], [7.24, 8.1, 28.81], [6.38, 0.84, 28.21], [4.54, 9.01, 26.44], [6.39, 0.81, 26.12], [7.26, 3.58, 26.08], [5.53, 2.63, 25.61], [2.74, 8.1, 44.41], [3.64, 6.29, 43.94], [0.94, 7.19, 44.49], [3.64, 1.78, 43.68], [3.64, 6.29, 41.84], [1.84, 5.39, 41.43], [2.74, 8.1, 41.31], [4.55, 9.0, 40.99], [1.84, 5.39, 39.26], [0.94, 7.19, 38.86], [3.65, 6.29, 38.86], [2.74, 8.1, 38.45], [0.94, 7.19, 36.7], [2.74, 8.1, 36.29], [1.84, 5.39, 36.29], [1.84, 0.88, 35.89], [2.74, 8.1, 34.14], [3.65, 6.29, 33.73], [0.94, 7.19, 33.73], [3.65, 1.78, 33.32], [3.65, 6.29, 31.57], [1.84, 5.39, 31.17], [2.74, 8.1, 31.17], [4.55, 9.0, 30.76], [1.84, 5.39, 28.99], [0.92, 7.21, 28.62], [3.63, 6.29, 28.6], [2.72, 8.13, 28.2], [0.91, 7.25, 26.38], [2.7, 8.17, 26.11], [3.71, 1.77, 25.77], [1.85, 0.91, 25.45]], "relaxed_positions_A": [[2.26, 2.26, 6.88], [0.01, 9.02, 6.71], [0.01, 0.0, 9.92], [2.26, 2.26, 9.98], [2.26, 2.26, 13.14], [0.0, 0.0, 13.14], [0.0, 0.0, 16.33], [2.26, 2.26, 16.33], [2.28, 2.25, 19.47], [-0.0, 9.02, 19.55], [9.03, -0.01, 22.73], [2.27, 2.15, 22.64], [2.26, 6.77, 6.88], [0.01, 4.51, 6.71], [0.01, 4.52, 9.92], [2.26, 6.77, 9.98], [2.26, 6.77, 13.14], [0.0, 4.51, 13.14], [0.0, 4.51, 16.33], [2.26, 6.77, 16.33], [2.28, 6.74, 19.51], [9.02, 4.5, 19.49], [9.02, 4.51, 22.56], [2.3, 6.64, 22.73], [6.78, 2.26, 6.88], [4.52, 9.02, 6.71], [4.52, 0.0, 9.92], [6.77, 2.26, 9.98], [6.77, 2.26, 13.14], [4.51, 0.0, 13.14], [4.51, 0.0, 16.33], [6.77, 2.26, 16.33], [6.74, 2.27, 19.51], [4.51, 9.02, 19.49], [4.51, 9.01, 22.62], [6.73, 2.35, 22.73], [6.78, 6.77, 6.88], [4.52, 4.51, 6.71], [4.52, 4.52, 9.92], [6.77, 6.77, 9.98], [6.77, 6.77, 13.14], [4.51, 4.51, 13.14], [4.51, 4.51, 16.33], [6.77, 6.77, 16.33], [6.75, 6.76, 19.47], [4.51, 4.5, 19.57], [4.52, 4.49, 23.21], [6.75, 6.86, 22.65], [8.15, 6.29, 44.46], [0.03, 4.49, 43.99], [6.34, 5.39, 44.54], [0.03, 9.0, 43.73], [0.03, 4.49, 41.89], [7.25, 3.58, 41.48], [8.15, 6.29, 41.36], [0.93, 7.19, 41.04], [7.25, 3.58, 39.31], [6.35, 5.39, 38.91], [0.03, 4.49, 38.91], [8.15, 6.29, 38.5], [6.35, 5.39, 36.75], [8.15, 6.29, 36.34], [7.25, 3.59, 36.34], [7.25, 8.1, 35.94], [8.15, 6.29, 34.19], [0.03, 4.49, 33.78], [6.35, 5.39, 33.78], [0.03, 9.0, 33.37], [0.03, 4.49, 31.62], [7.25, 3.59, 31.22], [8.15, 6.29, 31.22], [0.93, 7.2, 30.81], [7.25, 3.58, 29.01], [6.33, 5.39, 28.63], [0.03, 4.49, 28.36], [8.11, 6.37, 28.23], [6.32, 5.44, 26.38], [8.13, 6.34, 26.14], [0.03, 9.0, 25.06], [7.22, 8.07, 25.49], [0.93, 2.68, 44.46], [1.83, 0.88, 43.99], [8.15, 1.78, 44.54], [1.83, 5.39, 43.73], [1.83, 0.88, 41.89], [0.03, 9.0, 41.48], [0.93, 2.68, 41.36], [2.74, 3.58, 41.04], [0.03, 9.0, 39.31], [8.15, 1.78, 38.91], [1.84, 0.88, 38.91], [0.93, 2.68, 38.5], [8.15, 1.78, 36.75], [0.93, 2.68, 36.34], [0.03, 9.0, 36.34], [0.03, 4.49, 35.94], [0.93, 2.68, 34.19], [1.84, 0.88, 33.78], [8.15, 1.78, 33.78], [1.84, 5.39, 33.37], [1.84, 0.88, 31.62], [0.03, 9.0, 31.22], [0.93, 2.68, 31.22], [2.74, 3.59, 30.81], [0.03, 9.0, 29.11], [8.17, 1.77, 28.65], [1.85, 0.88, 28.86], [0.98, 2.6, 28.24], [8.18, 1.73, 26.4], [0.95, 2.63, 26.14], [1.83, 5.39, 26.13], [0.03, 4.49, 26.11], [4.54, 4.49, 44.46], [5.44, 2.68, 43.99], [2.73, 3.58, 44.54], [5.44, 7.2, 43.73], [5.44, 2.68, 41.89], [3.64, 1.78, 41.48], [4.54, 4.49, 41.36], [6.35, 5.39, 41.04], [3.64, 1.78, 39.31], [2.74, 3.58, 38.91], [5.44, 2.68, 38.91], [4.54, 4.49, 38.5], [2.74, 3.59, 36.75], [4.54, 4.49, 36.34], [3.64, 1.78, 36.34], [3.64, 6.29, 35.94], [4.54, 4.49, 34.19], [5.45, 2.68, 33.78], [2.74, 3.58, 33.78], [5.45, 7.2, 33.37], [5.45, 2.68, 31.62], [3.64, 1.78, 31.22], [4.54, 4.49, 31.22], [6.35, 5.39, 30.81], [3.67, 1.79, 29.08], [2.76, 3.58, 28.63], [5.46, 2.68, 28.56], [4.54, 4.49, 28.18], [2.76, 3.53, 26.38], [4.54, 4.49, 25.94], [5.38, 7.2, 25.82], [3.56, 6.34, 25.7], [6.34, 0.88, 44.46], [7.25, 8.1, 43.99], [4.54, 9.0, 44.54], [7.25, 3.59, 43.73], [7.25, 8.1, 41.89], [5.44, 7.19, 41.48], [6.35, 0.88, 41.36], [8.15, 1.78, 41.04], [5.45, 7.19, 39.31], [4.54, 9.0, 38.91], [7.25, 8.1, 38.91], [6.35, 0.88, 38.5], [4.54, 9.0, 36.75], [6.35, 0.88, 36.34], [5.45, 7.19, 36.34], [5.45, 2.68, 35.94], [6.35, 0.88, 34.19], [7.25, 8.1, 33.78], [4.54, 9.0, 33.78], [7.25, 3.59, 33.37], [7.25, 8.1, 31.62], [5.45, 7.19, 31.22], [6.35, 0.88, 31.22], [8.15, 1.78, 30.81], [5.41, 7.19, 29.07], [4.54, 9.0, 28.65], [7.23, 8.1, 28.85], [6.38, 0.84, 28.23], [4.54, 9.0, 26.47], [6.39, 0.81, 26.14], [7.26, 3.59, 26.12], [5.52, 2.63, 25.68], [2.73, 8.1, 44.46], [3.64, 6.29, 43.99], [0.93, 7.19, 44.54], [3.64, 1.78, 43.73], [3.64, 6.29, 41.89], [1.83, 5.39, 41.48], [2.74, 8.1, 41.36], [4.54, 9.0, 41.04], [1.84, 5.39, 39.31], [0.93, 7.19, 38.91], [3.64, 6.29, 38.91], [2.74, 8.1, 38.5], [0.93, 7.19, 36.75], [2.74, 8.1, 36.34], [1.84, 5.39, 36.34], [1.84, 0.88, 35.94], [2.74, 8.1, 34.19], [3.64, 6.29, 33.78], [0.93, 7.19, 33.78], [3.64, 1.78, 33.37], [3.64, 6.29, 31.62], [1.84, 5.39, 31.22], [2.74, 8.1, 31.22], [4.54, 9.0, 30.81], [1.84, 5.39, 29.01], [0.92, 7.21, 28.65], [3.63, 6.29, 28.54], [2.71, 8.14, 28.23], [0.91, 7.25, 26.39], [2.69, 8.17, 26.13], [3.71, 1.77, 25.78], [1.85, 0.91, 25.48]], "largest_force_eV_per_A": 0.074}, "run_times": ["structure search with the learned potential PET-MAD and D3 (208 atoms): 445 s on 16 vCPUs (AMD EPYC).", "r²SCAN+rVV10 potentials and edges of a bulk crystal in our DFT code, 2 runs (2 to 8 atoms): 4 to 7 s each on 16 vCPUs (AMD EPYC, Intel Xeon).", "HSE06 band edges of a bulk crystal in our DFT code, 2 runs (2 to 8 atoms): 4 to 5 s each on 16 vCPUs (AMD EPYC).", "r²SCAN+rVV10 relaxation of a slab in our DFT code, 3 runs (48 to 208 atoms): 21 to 273 s each on 16 vCPUs (AMD EPYC, Intel Xeon).", "r²SCAN+rVV10 single point of a slab in our DFT code, 3 runs (48 to 208 atoms): 58 to 452 s each on 16 vCPUs (AMD EPYC)."]}